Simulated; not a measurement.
{"series": "Adsorption of the dimethylaminosilanes on fluorinated monoclinic HfO₂(001), with 7.6 bridging F per nm²", "what_changes": "the number of amino groups", "about": "These values are gathered from the members' own records, and the series may have further members that aren't given here. A pair of members is compared in the methods that have both. The methods disagree on it if two put it in opposite orders, each by more than any stated margin, and it's otherwise too close to tell if one is within that margin. Signs are counted likewise. A percentage is null where the mean size is within the margin. Agreement between methods doesn't show that they're right.", "quantities": [{"quantity": "adsorption energy, in eV", "methods_and_checks": ["Plane-wave PAW DFT, with one adsorbate in a periodic slab's cell. A learned potential proposed the poses, r²SCAN+rVV10 relaxed the best, and the other functionals took its lowest structure, which they relaxed again on metals and left as it was elsewhere, so another form may be lower in them. Each value is for the lowest structure found in which the adsorbate stays whole, counted from the clean slab and the free adsorbate, and is negative for binding. A member that reacted in every start, or in effect in its lowest structure, is missing. Reactions weren't searched for and no barrier was calculated, so a member with no remark on a lower product may be only metastable too. Members can also differ in their cell, as each one's coverage shows, and unlike surfaces in their slab's thickness and in how fully they're ended."], "members": [{"member": "SiH4", "note": "0.9 per nm²; H bonded to the surface's Hf at 2.27 Å; counted from a metastable form of the clean slab; its class is unchecked against measurements", "r²SCAN+rVV10": -0.45, "rev-vdW-DF2": -0.36, "RPBE-D3": -0.33, "HSE06-D3": -0.49, "ωB97M-V": -0.47}, {"member": "SiH3(NMe2)", "note": "0.9 per nm²; N bonded to the surface's Hf at 2.41 Å; counted from a metastable form of the clean slab; the search also met a lower product of a reaction, at -1.36 eV in r²SCAN+rVV10; its class is unchecked against measurements", "r²SCAN+rVV10": -1.33, "rev-vdW-DF2": -1.11, "RPBE-D3": -1.04, "HSE06-D3": -1.35, "ωB97M-V": -1.43}, {"member": "SiH(NMe2)3", "note": "0.9 per nm²; N bonded to the surface's Hf at 2.23 Å, with 2 Si–N bonds much stretched; counted from a metastable form of the clean slab; its class is unchecked against measurements; its own record has a doubt", "r²SCAN+rVV10": -1.79, "rev-vdW-DF2": -1.34, "RPBE-D3": -1.22, "HSE06-D3": -1.79, "ωB97M-V": -1.98}], "agreement": {"margin": 0.05, "all methods": {"on_each_member's_sign": {"agree": 3, "disagree": 0}, "on_each_pair's_order": {"agree": 3, "disagree": 0}}, "rev-vdW-DF2 against r²SCAN+rVV10": {"on_each_member's_sign": {"agree": 3, "disagree": 0}, "on_each_pair's_order": {"agree": 3, "disagree": 0}, "mean_difference": 0.253, "mean_absolute_difference_as_percent_of_the_mean_size": 21.3, "mean_absolute_difference_in_changes_between_members_as_percent_of_their_mean_size": 26.9}, "RPBE-D3 against r²SCAN+rVV10": {"on_each_member's_sign": {"agree": 3, "disagree": 0}, "on_each_pair's_order": {"agree": 3, "disagree": 0}, "mean_difference": 0.327, "mean_absolute_difference_as_percent_of_the_mean_size": 27.5, "mean_absolute_difference_in_changes_between_members_as_percent_of_their_mean_size": 33.6}, "HSE06-D3 against r²SCAN+rVV10": {"on_each_member's_sign": {"agree": 3, "disagree": 0}, "on_each_pair's_order": {"agree": 3, "disagree": 0}, "mean_difference": -0.02, "mean_absolute_difference_as_percent_of_the_mean_size": 1.7, "mean_absolute_difference_in_changes_between_members_as_percent_of_their_mean_size": 3.0}, "ωB97M-V against r²SCAN+rVV10": {"on_each_member's_sign": {"agree": 3, "disagree": 0}, "on_each_pair's_order": {"agree": 3, "disagree": 0}, "mean_difference": -0.103, "mean_absolute_difference_as_percent_of_the_mean_size": 8.7, "mean_absolute_difference_in_changes_between_members_as_percent_of_their_mean_size": 12.7}}}]}